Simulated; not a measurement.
{"material": "amorphous Al₄₂Sr₄₂Si₁₆ oxide", "family": "silicate, aluminate and oxynitride glasses", "design": {"Al": 42, "Mg": 0, "Sr": 42, "La": 0, "Y": 0, "Sc": 0, "Ta": 0, "Ti": 0, "nitrogen": 0}, "nominal_atomic_percent": {"Al": 17.72, "Sr": 17.72, "Si": 6.75, "O": 57.81}, "method": "One small cell of this glass, which a learned potential quenched from the melt. r²SCAN in the DFT code relaxed the atoms without spin, in a cell whose volume the potential had set, and HSE06 was run on the result. A gap lies between a cell's highest filled and lowest empty levels at Γ, so tail and defect states count. The formation energy is from the elements' crystals and O₂ and N₂ molecules, with no correction. The quench is many orders of magnitude faster than any real melt's, and the glass has no hydrogen or pores, so a deposited film may be denser or lighter. This composition may crystallise or unmix when it is really melted.", "check_against_measurements": "None of these values has been checked against measurements.", "atoms_in_the_cell": {"Al": 14, "O": 45, "Si": 5, "Sr": 14}, "shows_crystalline_order": false, "formation_energy_ev_per_atom": -3.187, "r2scan_gap_ev": 3.966, "hse06_gap_ev": 4.998, "relaxation": {"converged": true, "steps": 11, "energy_change_ev": -0.147, "largest_force_left_ev_per_angstrom": 0.028}, "structure_from_the_learned_potential": {"cubic_cell_side_angstrom": 10.491, "positions_angstrom": {"Al": [[7.088, 1.267, 9.991], [5.98, 2.962, 2.085], [0.088, 7.574, 1.817], [8.719, 9.644, 8.84], [0.477, 4.763, 8.286], [6.349, 3.715, 8.008], [5.739, 1.687, 5.379], [6.505, 6.902, 9.019], [0.991, 3.668, 0.715], [9.77, 7.435, 9.505], [2.45, 6.098, 2.314], [3.261, 3.693, 7.484], [4.664, 9.459, 9.098], [3.075, 8.935, 1.494]], "O": [[4.948, 7.741, 8.83], [6.423, 6.135, 0.068], [5.72, 2.281, 3.725], [3.578, 9.696, 10.479], [5.407, 6.008, 4.778], [1.615, 0.054, 6.092], [1.01, 6.765, 3.063], [4.134, 0.979, 5.637], [10.228, 3.468, 2.018], [4.488, 3.39, 1.334], [8.86, 9.03, 5.111], [5.859, 0.232, 9.265], [1.051, 2.651, 4.21], [1.296, 8.768, 1.344], [8.96, 2.363, 4.208], [6.669, 1.631, 1.167], [9.757, 6.725, 0.565], [3.019, 6.903, 5.6], [6.841, 5.455, 7.964], [3.175, 5.153, 3.588], [2.641, 2.011, 7.595], [8.068, 7.914, 8.968], [10.366, 9.04, 9.127], [7.037, 4.306, 2.322], [8.54, 0.299, 10.119], [4.657, 3.65, 8.531], [8.649, 6.464, 4.31], [9.413, 8.537, 2.706], [2.245, 4.92, 8.224], [3.316, 9.829, 2.997], [10.329, 0.807, 2.662], [3.639, 7.236, 1.681], [3.544, 4.245, 5.867], [0.003, 6.478, 8.264], [6.767, 8.464, 6.553], [3.599, 9.909, 7.697], [1.906, 2.185, 0.759], [7.269, 2.828, 9.209], [1.973, 5.081, 1.003], [6.913, 8.432, 3.4], [6.81, 0.273, 5.249], [0.043, 3.867, 9.726], [10.211, 4.248, 6.779], [6.392, 2.903, 6.441], [8.557, 10.417, 7.276]], "Si": [[8.4, 7.992, 3.857], [10.27, 2.339, 3.226], [3.871, 5.613, 5.025], [2.974, 0.625, 6.754], [7.678, 9.691, 6.111]], "Sr": [[5.927, 6.451, 2.357], [7.407, 4.237, 4.63], [1.056, 9.49, 3.948], [4.063, 5.325, 10.24], [0.47, 0.314, 0.336], [7.838, 0.357, 2.859], [3.195, 2.128, 3.152], [8.525, 6.603, 6.729], [0.857, 5.025, 4.778], [10.265, 1.833, 6.379], [2.267, 7.668, 7.772], [4.851, 8.777, 4.923], [3.957, 1.769, 10.115], [8.337, 4.515, 0.329]]}}, "structure_relaxed_by_dft": {"cubic_cell_side_angstrom": 10.491, "positions_angstrom": {"Al": [[7.098, 1.287, 9.968], [6.005, 3.002, 2.097], [0.122, 7.624, 1.802], [8.689, 9.634, 8.849], [0.54, 4.743, 8.292], [6.374, 3.692, 8.005], [5.744, 1.66, 5.401], [6.495, 6.863, 8.937], [1.013, 3.659, 0.734], [9.792, 7.453, 9.524], [2.444, 6.074, 2.33], [3.312, 3.676, 7.491], [4.688, 9.463, 9.109], [3.11, 8.903, 1.531]], "O": [[4.951, 7.741, 8.794], [6.423, 6.058, 10.458], [5.733, 2.313, 3.751], [3.682, 9.672, 0.058], [5.272, 6.007, 4.563], [1.614, 0.055, 6.116], [1.026, 6.815, 3.047], [4.132, 0.984, 5.683], [10.274, 3.535, 2.081], [4.502, 3.462, 1.391], [8.891, 9.061, 5.111], [5.896, 0.227, 9.229], [0.981, 2.502, 4.228], [1.32, 8.822, 1.324], [8.907, 2.496, 4.199], [6.617, 1.652, 1.139], [9.759, 6.75, 0.584], [3.022, 6.857, 5.663], [6.863, 5.439, 7.843], [2.945, 5.048, 3.668], [2.607, 2.026, 7.604], [8.078, 7.884, 8.952], [10.353, 9.058, 9.116], [7.077, 4.335, 2.326], [8.538, 0.304, 10.121], [4.693, 3.607, 8.568], [8.69, 6.481, 4.342], [9.432, 8.554, 2.707], [2.304, 4.911, 8.24], [3.349, 9.735, 3.059], [10.161, 0.843, 2.574], [3.66, 7.186, 1.709], [3.705, 4.193, 5.887], [0.057, 6.462, 8.328], [6.81, 8.387, 6.523], [3.559, 9.934, 7.766], [1.922, 2.176, 0.839], [7.323, 2.855, 9.215], [1.97, 5.088, 0.997], [6.946, 8.416, 3.415], [6.789, 0.226, 5.246], [0.088, 3.831, 9.724], [10.269, 4.284, 6.763], [6.44, 2.852, 6.457], [8.514, 10.4, 7.283]], "Si": [[8.441, 8.009, 3.867], [10.195, 2.332, 3.215], [3.787, 5.563, 5.009], [2.964, 0.632, 6.785], [7.669, 9.658, 6.109]], "Sr": [[6.011, 6.507, 2.232], [7.227, 4.313, 4.663], [1.074, 9.665, 3.902], [4.056, 5.301, 10.239], [0.462, 0.353, 0.297], [7.743, 0.352, 2.838], [3.198, 2.389, 3.238], [8.64, 6.592, 6.759], [0.511, 4.966, 4.523], [10.21, 1.87, 6.387], [2.318, 7.643, 7.796], [4.844, 8.656, 4.909], [3.996, 1.755, 10.215], [8.377, 4.509, 0.327]]}}, "run_times": ["a learned potential's quench at 7 K/ps in LAMMPS, 4 melts to a run, 4 runs (398 to 403 atoms): 3,071 to 3,199 s each on 4 vCPUs (AMD EPYC).", "a learned potential's quench of 6 small cells in LAMMPS (78 atoms): 181 s on 4 vCPUs (AMD EPYC).", "r²SCAN relaxation, 6 runs (78 to 81 atoms): 55 to 85 s each on 16 vCPUs (AMD EPYC, Intel Xeon).", "r²SCAN single point, 6 runs (78 to 81 atoms): 13 to 18 s each on 16 vCPUs (AMD EPYC, Intel Xeon).", "HSE06 single point, 6 runs (78 to 81 atoms): 30 to 51 s each on 16 vCPUs (AMD EPYC, Intel Xeon)."]}